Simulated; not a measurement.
{"formula": "FrRb2Ga9", "space_group": "I-4m2", "property": "effective masses", "method": {"name": "r²SCAN without spin–orbit coupling or phonons, as the bare bands' conductivity masses, averaged over each edge's carriers at 300 K", "program": "The DFT code and BoltzTraP2 26.3.1", "known_error": "In our tests against HSE06 with spin–orbit coupling, r²SCAN's mean masses were 8% off for the electrons of 12 semiconductors and 13% off for the holes of nine, which were mostly too light."}, "notes": ["A carrier's mass is the harmonic mean over directions.", "The distance to the next band is the least at one k-point, among the states within 0.1 eV of the edge.", "Coordinates of k are in the reciprocal axes of the conventional cell.", "The remaining notes are on the crystal's structure and ground state.", "Nearly all the compounds of Fr from which the hull is built are copies of like elements' compounds, so a missing competing phase is likelier than usual."], "caution": "The crystal's structure or ground state is in some doubt; see the notes after the results.", "structure": {"cell": {"a": 6.322, "c": 15.276}, "sites": [["Fr", "2a", 0, 0, 0], ["Rb", "4f", 0, 0.5, 0.1293], ["Ga", "2b", 0, 0, 0.5], ["Ga", "8i", 0.2076, 0, 0.2255], ["Ga", "8i", 0.3062, 0, 0.3896]], "relaxed_in": "r²SCAN", "starting_structure": "a guess, made by putting other elements into another crystal's structure, with its cell estimated from like compounds, by learned potentials and a fit to DFT's volumes"}, "values": {"electron_mass_mₑ": 0.42, "electron_masses_by_direction_mₑ": {"in the ab plane": 0.42, "along c": 0.41}, "electron_density_of_states_mass_mₑ": 1.1, "effective_density_of_conduction_states_at_300_K_per_cm3": 3e+19, "conduction_bottom_at": "zone-boundary point k = (0.5, 0.5, 0)", "distance_to_the_next_conduction_band_eV": 0.51, "hole_mass_mₑ": 0.25, "hole_masses_by_direction_mₑ": {"in the ab plane": 0.18, "along c": 1.0}, "hole_density_of_states_mass_mₑ": 2.3, "effective_density_of_valence_states_at_300_K_per_cm3": 8.9e+19, "valence_top_at": "near k = (0.38, 0.1, 1)", "distance_to_the_next_valence_band_eV": 0.39}, "ground_state": {"method": "r²SCAN", "program": "dft", "energy_above_hull_meV_per_atom": 6, "magnetic_order": "none"}, "notes_on_the_results": {"notes": ["The remaining notes are on the crystal's structure and ground state.", "In r²SCAN, a gap as narrow as this crystal's is often half the real one, or less."]}, "run_times": {"this_property": ["r²SCAN single point with band energies, 2 runs (12 atoms, 75 k-points): 28 s (bands at 1 k-point) and 56 s (bands at 27 k-points) on 4 vCPUs (Intel Xeon).", "r²SCAN single point with band energies, 5 runs (12 atoms, 75 k-points): from 23 s (bands at 162 k-points) to 1.8 min (bands at 320 k-points) on 16 vCPUs, summing to 6.4 min.", "BoltzTraP2, band interpolation and Boltzmann transport (12 atoms, 4 bands, 675 irreducible k-points): 11 s on 4 vCPUs (AMD EPYC).", "Together these used 1.8 vCPU-hours."]}}